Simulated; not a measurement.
{"film": "amorphous In–Ga–Zn oxide (In:Ga:Zn = 1:3:2)", "defect": "one added O", "series": "Added O atoms in amorphous In–Ga–Zn oxide (In:Ga:Zn = 1:3:2), from site to site", "method": "Plane-wave PAW DFT in our DFT code, at the one k-point (¼, ¼, ¼) and at the film's own fixed lattice. r²SCAN found the structures, with the middle of a smooth cutoff at 330 eV in the searches and then at 540 eV. HSE06, DD-PBE0 and HISS are single points at those structures, at 510 eV. DD-PBE0 has 1/ε∞ = 0.294 of exact exchange, by the film's calculated ε∞, and HISS is a double range-separated hybrid. An even number of electrons was relaxed without spin, and then tested for a lower magnetic state in r²SCAN, but in the hybrids only at a peroxide's saddles with a narrow gap. \"HSE06, relaxed\" is no single point, but has each structure converged again in HSE06. At each charge DFT relaxed starting structures about the site. Where a first round of those gave a form of the wanted sort, with an even number of electrons, a learned potential proposed more. The lowest form of that sort was taken, which needn't be the lowest in the cell. Where hops were searched, it then settled, step by step, into any lower minimum that it reaches with its charge kept, either over less than 0.2 eV or, if that minimum is no hop away, by a way no higher than its lowest hop. The film wasn't annealed about it. At −2 the added O is an oxide ion like the rest, and is taken to be the one that is left over when all O are matched to the perfect film's sites by the least movement. At 0 two O are bonded, as a peroxide. The first starts lay within about 3.5 Å of the chosen O, and were followed wherever they relaxed to. The charge −1, which has one hole within 4.2 Å of the added O, was searched from their forms. A single hole counts as trapped if two atoms have at least 0.45 of its spin in r²SCAN, by Hirshfeld's moments. r²SCAN tends to spread a hole, and to distort the film too little about it. It may find none where a hybrid would, and the hybrids' single points may bind one too weakly. That, or a missed form, would make the correlation energy U too low. So a hole was also relaxed in HSE06 directly, with the metals pushed back from one O near the defect, and the spin set there. It began from r²SCAN's lowest minimum, or from the form with no hole, and r²SCAN's starts may include its result. In \"HSE06, relaxed\", levels and comparisons between sites take the lower of the two forms, unless that hole went over 4.2 Å away. Where it's over 0.1 eV the lower, those comparisons leave out the other methods' values that involve this charge, as a film's means always do. They leave out those values in every method where HSE06's hole didn't stay at the defect, and r²SCAN's lies over 0.2 eV above one that spread or went elsewhere. A hop moves the defect by over 1.5 Å, or changes which anions are bonded to each other. It keeps its charge all the way, and in r²SCAN has a barrier back of at least 0.15 eV. Ways on which the charge leaves for a band weren't aimed at, and don't count. An oxide ion often moves by pushing on the next, so any O within 3 Å of it may make that move. But where the spare's own place moves no more than 1.5 Å, it's called a rearrangement, and isn't ranked among the ion's hops. A peroxide's paths were searched without spin, so a lower one on which its two holes part would be missed. A hop's barrier is r²SCAN's highest saddle over the start, with no zero-point energy or correction for images. Where it has several, those within 0.1 eV of that one were tested too, and some lower ones, as where its prefactor is large. So was every saddle at which a peroxide's bond is over 1.6 Å long, or shared with a third O, as the hybrids raise those. Its rate adds the waiting time over any of them that lengthens the wait by a quarter or more in some method. An untested one may still be the slowest. A rate is along that one way, and counts no time in any minimum but the start. A hop's end may fall further. A single hop may be undone, so these aren't the activation energies of diffusion. Climbing-image nudged elastic bands (NEBs) ran towards the likeliest neighbouring minima. A saddle was sought at each hump, and any that converged was relaxed down both sides, until saddles, or NEBs with no hump, joined the two ends, or a few rounds had run. The lowest hops found are given, with each sort of end in turn. Rates are from harmonic transition-state theory with quantum modes and no thermal expansion, times Skodje and Truhlar's tunnelling factor for a parabolic barrier. A prefactor is one saddle's rate divided by exp(−barrier/kT), so it includes the zero-point energy, which the barrier leaves out. Every method's rate has r²SCAN's prefactor, in which any other mode within 15 cm⁻¹ of zero counts as 15. The modes are the whole cell's, at the lower cutoff. Structures and charges are r²SCAN's. A way that was still unjoined after a few rounds of NEBs was dropped, unless those put it under every joined hop, in which case more were run. In, Ga and Zn count as bonded to O, F or N within 2.65, 2.35 and 2.5 Å, and to Cl within 0.35 more. Two anions are bonded within 2.1 Å, or 2.3 with Cl. A metal's count of O leaves out an added O₂. Its bond to O is broken or made if it passes that length by 0.15 Å on both sides.", "film's_making": "The film is modelled by 8 cubic, periodic and stoichiometric cells of 168 atoms, with no surface and no hydrogen of their own. A learned potential cooled each from a melt, at 10 K/ps from 1,900 to 700 K, at no pressure. r²SCAN relaxed the cells to zero pressure, though a cube keeps a shear stress of about 1 GPa, and aged them: it put a vacancy (neutral, and +2) or a proton at each O, or a hydride beside each metal atom, relaxed, undid that and relaxed again, and kept any form that was over 0.04 eV lower with no O–O or metal–metal bond. A wider search can still find lower ones. A sputtered or ALD film isn't made so, and its structure may differ.", "known_errors": "At 14 sites of seven such defects in two compositions, r²SCAN's search was repeated with about twice the starts and paths. Two, of F and Cl in an O's place, found lower starts and hadn't ended. Of the others' 14 lowest barriers, eight stayed within 0.05 eV, and six fell, by 3 to 23%, so a lower hop is often missed. Converged again in cells four times as large, in r²SCAN at the lower cutoff, 13 barriers moved by 0.06 eV (root mean square; 4% of their mean), and one of them by about 20%. Another, which moves 26 atoms, didn't converge there. At the same structures, 94 r²SCAN barriers, none of them O₂'s, differed in VASP by 0.05 eV (root mean square; 4% of their mean), and the oxide ion's by 9%. Against the RPA at the same structures, 131 barriers of F, Cl, N₂ and the oxide ion differed by 8% in r²SCAN, 4% in HSE06, 5% in DD-PBE0 and 14% in HISS (root mean squares, over their mean of 1.3 eV). But 31 of a peroxide were on average 5% under the RPA's in r²SCAN, and 28% over it in HSE06, 33% in DD-PBE0 and 55% in HISS. These defects' prefactors weren't tested, and nor was the harmonic approximation.", "lab_check": "We know of no measured barrier or rate that is surely this defect's, so these values are unchecked.", "cell": {"atoms": "In12 Ga36 Zn24 O96", "side_Å": 12.84, "film's_density_g/cm³": 5.48}, "site": "cell 8, site 108, an O that was chosen at random, apart from its cell's others", "charges": [{"charge": "−2", "start": {"it_is": "an oxide ion", "its_anions": [{"atom": "O", "its_metals_(and_how_many_O_each_has)": "Zn at 1.88 Å (4 O), Ga at 1.93 Å (5 O), In at 2.12 Å (6 O)", "Bader_charge_e": -1.29}]}, "other_charges'_lowest_forms,_with_electrons_at_the_conduction_edge": {"0": {"away_Å": 8.7, "over_this_start,_with_that_move_but_no_barrier_eV": {"r²SCAN": 1.78, "HSE06": 2.12, "DD-PBE0": 3.07, "HISS": 2.96, "HSE06, relaxed": 2.15}}, "−1": {"away_Å": 0.3, "over_this_start,_with_that_move_but_no_barrier_eV": {"r²SCAN": 1.0, "HSE06": 1.59, "DD-PBE0": 2.15, "HISS": 2.23, "HSE06, relaxed": 1.52}}}, "search": "22 relaxations at neighbouring places, 20 NEBs and 19 saddles, some of which may be the same", "hops": [{"hop": "the spare oxide ion moves on", "the_spare's_place_moves,_whichever_O_takes_it,_by_Å": 3.33, "saddles_on_the_way": 1, "film's_change": {"furthest_move": "O by 1.68 Å", "move_over_0.5_Å": "5 O and 1 Ga", "bonds_broken": "1 Ga–O and 1 Zn–O", "bonds_made": "1 In–O and 2 Ga–O"}, "saddle": {"its_unstable_mode_moves_most": "O", "moving_O's_metals": "Ga at 1.78 Å (4 O), In at 2.03 Å (6 O), In at 2.64 Å (6 O)", "atoms_within_3.5_Å_of_the_moving_O_xyz": "O 0.00 0.00 0.00; Ga -1.65 -0.54 -0.41; In 1.45 1.30 -0.59; Ga 0.48 0.50 2.46; O 2.04 0.58 1.47; O -1.07 -2.35 -0.52; In 0.64 -1.89 -1.73; O 1.91 -0.28 -2.00; O 0.13 -1.53 2.48; O -2.22 0.36 -1.91; Zn 0.13 -2.80 1.00; O -2.20 2.06 0.33; O -2.88 -0.60 0.95; O 0.77 3.03 0.42; Zn 2.85 -1.12 1.00; O 1.83 -2.65 -0.09; O -1.34 0.79 2.90", "imaginary_wavenumber_cm⁻¹": 141}, "end": {"it_is": "an oxide ion", "its_anions": [{"atom": "O", "its_metals_(and_how_many_O_each_has)": "Ga at 1.82 Å (4 O), In at 2.05 Å (6 O), In at 2.17 Å (6 O)", "Bader_charge_e": -1.3}]}, "end_over_the_start_eV": {"r²SCAN": 0.14, "HSE06": 0.15, "DD-PBE0": 0.16, "HISS": 0.21, "HSE06, relaxed": 0.15}, "barrier_eV": {"r²SCAN": 0.54, "HSE06": 0.58, "DD-PBE0": 0.59, "HISS": 0.66, "HSE06, relaxed": 0.56}, "barrier's_range_across_methods": {"eV": 0.12, "percent_of_their_mean": 20}, "zero-point_change_eV": -0.03, "rates": {"100 °C": {"prefactor_THz": 59.0, "log10_of_the_rate_per_second": {"r²SCAN": 6.5, "HSE06": 6.0, "DD-PBE0": 5.8, "HISS": 4.9, "HSE06, relaxed": 6.2}, "range_in_decades": 1.6}, "250 °C": {"prefactor_THz": 56.0, "log10_of_the_rate_per_second": {"r²SCAN": 8.6, "HSE06": 8.2, "DD-PBE0": 8.1, "HISS": 7.4, "HSE06, relaxed": 8.3}, "range_in_decades": 1.1}, "400 °C": {"prefactor_THz": 55.0, "log10_of_the_rate_per_second": {"r²SCAN": 9.7, "HSE06": 9.4, "DD-PBE0": 9.3, "HISS": 8.8, "HSE06, relaxed": 9.5}, "range_in_decades": 0.9}}}, {"hop": "the spare oxide ion moves on", "the_spare's_place_moves,_whichever_O_takes_it,_by_Å": 2.0, "saddles_on_the_way": 1, "film's_change": {"furthest_move": "O by 2.00 Å", "move_over_0.5_Å": "4 O", "bonds_broken": "1 Ga–O", "bonds_made": "1 Ga–O"}, "saddle": {"its_unstable_mode_moves_most": "O", "moving_O's_metals": "Zn at 1.88 Å (4 O), In at 2.09 Å (6 O)", "atoms_within_3.5_Å_of_the_moving_O_xyz": "O 0.00 0.00 0.00; Zn 0.36 -1.84 -0.12; In -1.06 0.73 -1.65; Ga 2.07 1.16 -0.33; O 0.76 2.10 -1.23; Ga -2.43 -0.11 1.15; O -2.68 -0.24 -0.67; O 2.80 -0.41 0.26; O 0.74 -2.24 1.72; Zn 2.03 -0.87 2.09; O -1.92 2.40 -0.54; O -1.92 1.36 2.13; Ga -0.36 3.16 -0.17; O -0.87 -0.99 -2.99; O 1.48 0.74 3.01; O 1.86 -2.72 -1.10", "imaginary_wavenumber_cm⁻¹": 168}, "end": {"it_is": "an oxide ion", "its_anions": [{"atom": "O", "its_metals_(and_how_many_O_each_has)": "Zn at 1.89 Å (4 O), Ga at 1.94 Å (5 O), In at 2.08 Å (6 O)", "Bader_charge_e": -1.29}]}, "end_over_the_start_eV": {"r²SCAN": 0.44, "HSE06": 0.43, "DD-PBE0": 0.43, "HISS": 0.45, "HSE06, relaxed": 0.43}, "barrier_eV": {"r²SCAN": 0.7, "HSE06": 0.74, "DD-PBE0": 0.76, "HISS": 0.8, "HSE06, relaxed": 0.74}, "barrier's_range_across_methods": {"eV": 0.11, "percent_of_their_mean": 14}, "zero-point_change_eV": -0.02, "rates": {"100 °C": {"prefactor_THz": 7.7, "log10_of_the_rate_per_second": {"r²SCAN": 3.4, "HSE06": 2.9, "DD-PBE0": 2.7, "HISS": 2.0, "HSE06, relaxed": 2.9}, "range_in_decades": 1.4}, "250 °C": {"prefactor_THz": 7.2, "log10_of_the_rate_per_second": {"r²SCAN": 6.1, "HSE06": 5.8, "DD-PBE0": 5.6, "HISS": 5.1, "HSE06, relaxed": 5.7}, "range_in_decades": 1.0}, "400 °C": {"prefactor_THz": 7.1, "log10_of_the_rate_per_second": {"r²SCAN": 7.6, "HSE06": 7.3, "DD-PBE0": 7.2, "HISS": 6.8, "HSE06, relaxed": 7.3}, "range_in_decades": 0.8}}}], "barriers_of_the_other_hops_that_were_found,_in_r²SCAN_at_the_lower_cutoff_eV": [0.88, 1.77]}, {"charge": "0", "start": {"it_is": "a peroxide ion", "bonds": ["O–O at 1.480 Å"], "its_anions": [{"atom": "O", "its_metals_(and_how_many_O_each_has)": "Ga at 1.96 Å (5 O), Zn at 2.13 Å (5 O)", "Bader_charge_e": -0.71}, {"atom": "O", "its_metals_(and_how_many_O_each_has)": "Ga at 1.94 Å (5 O), Ga at 2.19 Å (5 O)", "Bader_charge_e": -0.72}]}, "other_charges'_lowest_forms,_with_electrons_at_the_conduction_edge": {"−1": {"away_Å": 8.5, "over_this_start,_with_that_move_but_no_barrier_eV": {"r²SCAN": -0.79, "HSE06": -0.53, "DD-PBE0": -0.92, "HISS": -0.74, "HSE06, relaxed": -0.63}}, "−2": {"away_Å": 8.7, "over_this_start,_with_that_move_but_no_barrier_eV": {"r²SCAN": -1.78, "HSE06": -2.12, "DD-PBE0": -3.07, "HISS": -2.96, "HSE06, relaxed": -2.15}}}, "search": "36 relaxations at neighbouring places, 18 NEBs and 20 saddles, some of which may be the same", "hops": [{"hop": "the O–O bond passes to another pair of O", "saddles_on_the_way": 1, "film's_change": {"furthest_move": "O by 1.41 Å", "move_over_0.5_Å": "3 O, 2 Ga and 1 Zn", "bonds_broken": "1 In–O, 3 Ga–O and 1 Zn–O", "bonds_made": "2 Ga–O and 1 Zn–O"}, "saddle": {"its_unstable_mode_moves_most": "O", "bonds": ["O–O at 1.790 Å", "O–O at 2.054 Å"], "its_anions": [{"atom": "O", "its_metals_(and_how_many_O_each_has)": "Ga at 1.88 Å (4 O), Ga at 1.89 Å (5 O)", "Bader_charge_e": -0.97}, {"atom": "O", "its_metals_(and_how_many_O_each_has)": "Ga at 1.89 Å (5 O), Zn at 2.03 Å (5 O), Ga at 2.07 Å (6 O)", "Bader_charge_e": -1.13}, {"atom": "O", "its_metals_(and_how_many_O_each_has)": "Ga at 2.05 Å (5 O), Ga at 2.19 Å (5 O), Ga at 2.23 Å (6 O)", "Bader_charge_e": -0.69}], "moving_O's_metals": "Ga at 2.05 Å (5 O), Ga at 2.19 Å (5 O), Ga at 2.23 Å (6 O)", "atoms_within_3.5_Å_of_the_moving_O_xyz": "O 0.00 0.00 0.00; O -1.30 -0.11 1.23; Ga 0.05 -1.92 -0.71; O 1.33 0.83 -1.33; Ga -2.14 0.10 -0.45; Ga 0.05 2.19 -0.42; O -1.60 1.66 -1.23; O 1.30 2.10 1.00; O 0.39 -2.43 1.05; O -1.70 -1.30 -1.67; Ga -0.67 -1.53 2.30; Zn 2.70 1.07 0.14; O 1.43 -1.91 -1.90; Ga 1.83 -0.25 -2.79", "imaginary_wavenumber_cm⁻¹": 260}, "end": {"it_is": "a peroxide ion", "bonds": ["O–O at 1.473 Å"], "its_anions": [{"atom": "O", "its_metals_(and_how_many_O_each_has)": "Ga at 1.87 Å (4 O)", "Bader_charge_e": -0.63}, {"atom": "O", "its_metals_(and_how_many_O_each_has)": "Ga at 1.86 Å (4 O), Ga at 1.94 Å (4 O)", "Bader_charge_e": -0.78}]}, "end_over_the_start_eV": {"r²SCAN": 0.84, "HSE06": 0.88, "DD-PBE0": 0.9, "HISS": 0.94, "HSE06, relaxed": 0.89}, "barrier_eV": {"r²SCAN": 1.28, "HSE06": 1.7, "DD-PBE0": 1.83, "HISS": 2.15, "HSE06, relaxed": 1.73}, "barrier's_range_across_methods": {"eV": 0.87, "percent_of_their_mean": 50}, "zero-point_change_eV": -0.08, "rates": {"100 °C": {"prefactor_THz": 41.0, "log10_of_the_rate_per_second": {"r²SCAN": -3.7, "HSE06": -9.4, "DD-PBE0": -11.1, "HISS": -15.4, "HSE06, relaxed": -9.7}, "range_in_decades": 11.7}, "250 °C": {"prefactor_THz": 28.0, "log10_of_the_rate_per_second": {"r²SCAN": 1.1, "HSE06": -3.0, "DD-PBE0": -4.2, "HISS": -7.2, "HSE06, relaxed": -3.2}, "range_in_decades": 8.4}, "400 °C": {"prefactor_THz": 23.0, "log10_of_the_rate_per_second": {"r²SCAN": 3.8, "HSE06": 0.6, "DD-PBE0": -0.3, "HISS": -2.7, "HSE06, relaxed": 0.4}, "range_in_decades": 6.5}}}], "barriers_of_the_other_hops_that_were_found,_in_r²SCAN_at_the_lower_cutoff_eV": [1.33, 1.51, 1.69, 1.83, 2.24], "notes": ["In r²SCAN, HSE06, DD-PBE0, HISS and relaxed HSE06, another charge's lowest form lies under the top of every hop that was found, so it may sooner change its charge in a film that has free electrons. Doing so in place may take more."]}], "note_on_the_runs": "A run of rough relaxations has up to four, with the time of all and the steps of the longest.", "run_times": ["rough r²SCAN relaxations of a search, in our DFT code, 15 runs (169 atoms): 339 to 1,370 s each on 4 vCPUs (AMD EPYC, Intel Xeon).", "rough r²SCAN bands, with their saddles and descents, in our DFT code, 38 runs (169 atoms): 188 to 6,240 s each on 4 vCPUs (AMD EPYC, Intel Xeon).", "r²SCAN saddle search and single point, in our DFT code, 3 runs (169 atoms): 209 to 334 s each on 8 vCPUs (AMD EPYC, Intel Xeon).", "single points in HSE06, DD-PBE0, HISS, with the search for lower states, in our DFT code, 6 runs (169 atoms): 40 to 88 s each on one H100.", "HSE06 saddle search and single point, in our DFT code, 3 runs (169 atoms): 38 to 48 s each on one H100.", "r²SCAN relaxation and single point, in our DFT code, 3 runs (169 atoms): 161 to 438 s each on 8 vCPUs (AMD EPYC, Intel Xeon).", "HSE06 relaxation and single point, in our DFT code, 3 runs (169 atoms): 22 to 25 s each on one H100.", "the whole cell's rough r²SCAN force constants, by finite differences, in our DFT code, 5 runs (169 atoms): 171 to 208 s each on one H100."]}